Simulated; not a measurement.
{"subject": "Diffusion of the Sc vacancy along the Σ3 (112)[1-10] symmetric tilt boundary of Al3Sc (L12)", "series": ["Vacancies, alone or with a guest, diffusing along the Σ3 (112)[1-10] symmetric tilt boundary of Al3Sc (L12), in which the moving element changes", "Diffusion of the Sc vacancy along grain boundaries of Al3Sc (L12), in which the boundary changes"], "method": "Plane-wave PAW r²SCAN, at a cutoff of 330 eV, with no spin–orbit coupling, zero-point energy, tunnelling or entropy. The periodic cell has 240 sites and one defect, 13.6 Å from its images. Its size is fixed, as are the atoms at its second boundary, 12.8 Å away. The perfect crystal's cell has 108 sites, and meshes that are about as dense. A learned potential proposed the defect's forms and the hops between them, some of several atoms at once, within about 4.5 Å of the boundary. An optimiser of ours then relaxed on r²SCAN's forces the forms that might be lowest, and the forms and saddles of the lowest routes, aiming at 0.03 eV/Å, on 2 k-points and with a Gaussian smearing of 0.25 eV. Those runs had no spin. Each relaxed hop was traced from end to end, in steps that move no atom by more than about 1 Å, so a short one may have no points but its ends and its top. No frequencies were calculated. Each energy is a single point on 15 k-points, with a search for lower electronic states, extrapolated from a smearing of 0.15 eV. There the program solves a few k-points and interpolates to the rest, and the search's trials take a coarser mesh. The other methods are such single points on r²SCAN's deciding structures, on 15 k-points, scaled to their own volume of Al3Sc: PBEsol (300 eV, lengths × 0.9961) and RPBE (300 eV, lengths × 1.0128). Lengths, charges and moments are r²SCAN's. A route is a chain of hops that carries the defect on without end, at least partly along the named direction, and its migration barrier is its highest point over that defect's lowest form. Either element could hop into the vacancy, making antisites near it (up to three in the search's starts), so the defect is any such group that lacks one Sc atom, and it travels whole. Routes that need a second vacancy are left out. The clean boundary has the crystal's composition, and a strongly bound defect may mean that a real one doesn't. Each migration barrier counts from the lowest state in its own cell, so where the boundary binds the mover it can have a higher one than the crystal and still carry more.", "known_errors": "In random cases without a gap, a second search, twice as hard and on another potential, changed the easiest direction's value by 0.03 eV on average (2% of the mean value), and by over 0.1 eV in 4 of 32, and the other direction's by 0.02 eV on average (1% of the mean value), and by over 0.1 eV in 3 of 32. In tests, mostly of metals' grain boundaries, a new search in a cell of about twice the area changed the easiest direction's value by 0.15 eV on average (8% of the mean value), and by over 0.1 eV in 7 of 12, and the other direction's by 0.13 eV on average (6% of the mean value), and by over 0.1 eV in 3 of 11. One ordered boundary or interface at 0 K isn't a real one, which is more disordered and has many routes. ", "lab_check": "Too few measurements could be compared to pass or fail our migration barriers in conducting compounds. The mean error of r²SCAN was 1.56 eV for 3 loosely measured activation energies of guests in films of TiN (205% of their size, with all of ours too high). Such measurements disagree widely, and a film may have open gaps between its grains.", "clean_boundary": {"method": "r²SCAN", "crystal": "L12", "sigma": 3, "disorientation_deg": 60.0, "energy_J_m2": 0.94, "excess_volume_A": 0.29, "roomiest_hole_radius_A": 2.17, "roomiest_hole_radius_in_the_bulk_A": 2.04, "repeat_in_coincidence_cells": 2, "found_by": "A search of 9,263 trials on interatomic potentials, ranked by the learned PET-MAD, varied the grains' slide, the boundary's number of atoms and its repeat, at the crystal's composition. r²SCAN relaxed the lowest candidates, and this is the lowest of those that ended soundly, or the simplest that ties with it. Another form lies within 3% of its energy.", "parted_faces": "That work of separation is to the faces that its cut leaves. "}, "in_the_perfect_crystal": [{"defect": "the Sc vacancy", "searched": {"PET-MAD": {"starts": 95, "forms": 62, "paths": 66}, "r²SCAN": {"forms": 9, "paths": 3}}, "forms": [{"form": "A", "emptiest_Sc_site_before_it_was_emptied": {"neighbours_A": {"Al": [2.89, 2.89, 2.89, 2.89, 2.89, 2.89, 2.89, 2.89, 2.89, 2.89, 2.89, 2.89]}, "next_atom_beyond_those_A": 4.09, "Voronoi_volume_A3": 17.1}, "nearest_atom_to_that_site_now_A": 2.82, "over_the_lowest_form_eV": {"r²SCAN": 0.0}}, {"form": "B", "antisites": ["Al on Sc, 2.9 Å from the empty site"], "element_of_the_empty_site": "Al", "emptiest_Al_site_before_it_was_emptied": {"neighbours_A": {"Al": [2.89, 2.89, 2.89, 2.89, 2.89, 2.89, 2.89, 2.89], "Sc": [2.89, 2.89, 2.89, 2.89]}, "next_atom_beyond_those_A": 4.09, "Voronoi_volume_A3": 17.1}, "nearest_atom_to_that_site_now_A": 2.63, "over_the_lowest_form_eV": {"r²SCAN": 1.62}}, {"form": "C", "antisites": ["Al on Sc, 5.0 Å from the empty site"], "element_of_the_empty_site": "Al", "emptiest_Al_site_before_it_was_emptied": {"neighbours_A": {"Al": [2.89, 2.89, 2.89, 2.89, 2.89, 2.89, 2.89, 2.89], "Sc": [2.89, 2.89, 2.89, 2.89]}, "next_atom_beyond_those_A": 4.09, "Voronoi_volume_A3": 17.1}, "nearest_atom_to_that_site_now_A": 2.86, "over_the_lowest_form_eV": {"r²SCAN": 1.8}}, {"form": "D", "antisites": ["Al on Sc, 4.1 Å from the empty site", "Sc on Al, 2.9 Å from the empty site"], "element_of_the_empty_site": "Sc", "emptiest_Sc_site_before_it_was_emptied": {"neighbours_A": {"Al": [2.89, 2.89, 2.89, 2.89, 2.89, 2.89, 2.89, 2.89, 2.89, 2.89, 2.89, 2.89]}, "next_atom_beyond_those_A": 4.09, "Voronoi_volume_A3": 17.1}, "nearest_atom_to_that_site_now_A": 2.64, "over_the_lowest_form_eV": {"r²SCAN": 2.86}}, {"form": "E", "antisites": ["Al on Sc, 4.1 Å from the empty site", "Sc on Al, 5.0 Å from the empty site"], "element_of_the_empty_site": "Sc", "emptiest_Sc_site_before_it_was_emptied": {"neighbours_A": {"Al": [2.89, 2.89, 2.89, 2.89, 2.89, 2.89, 2.89, 2.89, 2.89, 2.89, 2.89, 2.89]}, "next_atom_beyond_those_A": 4.09, "Voronoi_volume_A3": 17.1}, "nearest_atom_to_that_site_now_A": 2.8, "over_the_lowest_form_eV": {"r²SCAN": 2.98}}, {"form": "F", "antisites": ["Al on Sc, 5.8 Å from the empty site", "Sc on Al, 2.9 Å from the empty site"], "element_of_the_empty_site": "Sc", "emptiest_Sc_site_before_it_was_emptied": {"neighbours_A": {"Al": [2.89, 2.89, 2.89, 2.89, 2.89, 2.89, 2.89, 2.89, 2.89, 2.89, 2.89, 2.89]}, "next_atom_beyond_those_A": 4.09, "Voronoi_volume_A3": 17.1}, "nearest_atom_to_that_site_now_A": 2.76, "over_the_lowest_form_eV": {"r²SCAN": 3.02}}, {"form": "G", "antisites": ["Al on Sc, 5.8 Å from the empty site", "Sc on Al, 5.0 Å from the empty site"], "element_of_the_empty_site": "Sc", "emptiest_Sc_site_before_it_was_emptied": {"neighbours_A": {"Al": [2.89, 2.89, 2.89, 2.89, 2.89, 2.89, 2.89, 2.89, 2.89, 2.89, 2.89, 2.89]}, "next_atom_beyond_those_A": 4.09, "Voronoi_volume_A3": 17.1}, "nearest_atom_to_that_site_now_A": 2.8, "over_the_lowest_form_eV": {"r²SCAN": 3.03}}, {"form": "H", "antisites": ["Al on Sc, 4.1 Å from the empty site", "Sc on Al, 2.9 Å from the empty site"], "element_of_the_empty_site": "Sc", "emptiest_Sc_site_before_it_was_emptied": {"neighbours_A": {"Al": [2.89, 2.89, 2.89, 2.89, 2.89, 2.89, 2.89, 2.89, 2.89, 2.89, 2.89, 2.89]}, "next_atom_beyond_those_A": 4.09, "Voronoi_volume_A3": 17.1}, "nearest_atom_to_that_site_now_A": 2.55, "over_the_lowest_form_eV": {"r²SCAN": 3.15}}, {"form": "I", "antisites": ["Al on Sc, 2.9 Å from the empty site", "Al on Sc, 2.9 Å from the empty site", "Sc on Al, 4.1 Å from the empty site"], "element_of_the_empty_site": "Al", "emptiest_Al_site_before_it_was_emptied": {"neighbours_A": {"Al": [2.89, 2.89, 2.89, 2.89, 2.89, 2.89, 2.89, 2.89], "Sc": [2.89, 2.89, 2.89, 2.89]}, "next_atom_beyond_those_A": 4.09, "Voronoi_volume_A3": 17.1}, "nearest_atom_to_that_site_now_A": 2.54, "over_the_lowest_form_eV": {"r²SCAN": 3.81}}], "main_hops": [{"hop": 1, "between_forms": ["A", "B"], "atoms_that_move_A": [["Al", 2.56]], "Al_at_the_top": {"neighbours_A": {"Al": [2.62, 2.62, 2.62, 2.62, 2.92, 2.92]}, "next_atom_beyond_those_A": 3.34, "Voronoi_volume_A3": 20.1, "Bader_charge_e": -0.18}, "top_over_its_two_ends_eV": {"r²SCAN": [1.68, 0.07]}, "top_over_the_lowest_form_eV": {"r²SCAN": 1.68}}, {"hop": 2, "between_forms": ["D", "B"], "atoms_that_move_A": [["Sc", 2.65]], "Sc_at_the_top": {"neighbours_A": {"Al": [2.69, 2.69, 2.72, 2.72, 2.99, 3.11, 3.22], "Sc": [3.3]}, "next_atom_beyond_those_A": 3.64, "Voronoi_volume_A3": 21.7, "Bader_charge_e": 1.27}, "top_over_its_two_ends_eV": {"r²SCAN": [0.47, 1.71]}, "top_over_the_lowest_form_eV": {"r²SCAN": 3.32}}, {"hop": 3, "between_forms": ["I", "D"], "atoms_that_move_A": [["Al", 2.39]], "Al_at_the_top": {"neighbours_A": {"Al": [2.61, 2.61, 2.64, 2.64, 2.93, 3.19], "Sc": [2.89]}, "next_atom_beyond_those_A": 3.32, "Voronoi_volume_A3": 20.2, "Bader_charge_e": -0.13}, "top_over_its_two_ends_eV": {"r²SCAN": [0.07, 1.02]}, "top_over_the_lowest_form_eV": {"r²SCAN": 3.87}}], "lowest_route_in_any_direction": {"hops_in_a_repeat": 6, "repeat_A": 4.09, "highest_hop": 3, "migration_barrier_eV": {"r²SCAN": 3.87, "PBEsol": 3.52, "RPBE": 3.23}}}], "at_the_boundary": [{"defect": "the Sc vacancy", "searched": {"PET-MAD": {"starts": 790, "forms": 270, "paths": 398}, "r²SCAN": {"forms": 23, "paths": 17, "further_tops_looked_at": 1}}, "forms": [{"form": "A", "emptiest_Sc_site_before_it_was_emptied": {"height_A": 1.96, "neighbours_A": {"Al": [2.76, 2.77, 2.78, 2.78, 2.81, 2.83, 2.83, 2.88, 2.89, 2.9, 2.98]}, "next_atom_beyond_those_A": 3.83, "Voronoi_volume_A3": 16.8}, "nearest_atom_to_that_site_now_A": 2.53, "over_the_lowest_form_eV": {"r²SCAN": 0.0}}, {"form": "B", "emptiest_Sc_site_before_it_was_emptied": {"height_A": 0.12, "neighbours_A": {"Al": [2.88, 2.88, 2.88, 2.88, 2.96, 2.96, 3.18, 3.18, 3.18, 3.58, 3.58], "Sc": [3.05, 3.05, 3.56]}, "next_atom_beyond_those_A": 4.13, "Voronoi_volume_A3": 19.8}, "nearest_atom_to_that_site_now_A": 2.76, "over_the_lowest_form_eV": {"r²SCAN": 0.15}}, {"form": "C", "atoms_between_sites": ["Al"], "element_of_the_empty_site": "Al", "emptiest_Al_site_before_it_was_emptied": {"height_A": 0.87, "neighbours_A": {"Sc": [2.82, 2.82, 3.1], "Al": [2.84, 2.84, 2.9, 2.9, 2.98, 2.98, 3.04, 3.04]}, "next_atom_beyond_those_A": 3.5, "Voronoi_volume_A3": 18.5}, "nearest_atom_to_that_site_now_A": 2.74, "over_the_lowest_form_eV": {"r²SCAN": 0.16}}, {"form": "D", "emptiest_Sc_site_before_it_was_emptied": {"height_A": 0.86, "neighbours_A": {"Al": [2.82, 2.84, 2.92, 2.92, 2.93, 2.95, 2.98, 3.02, 3.08, 3.11], "Sc": [3.05]}, "next_atom_beyond_those_A": 3.48, "Voronoi_volume_A3": 19.2}, "nearest_atom_to_that_site_now_A": 2.81, "over_the_lowest_form_eV": {"r²SCAN": 0.19}}, {"form": "E", "atoms_between_sites": ["Al"], "element_of_the_empty_site": "Al", "emptiest_Al_site_before_it_was_emptied": {"height_A": 0.42, "neighbours_A": {"Al": [2.72, 2.72, 2.73, 2.76, 2.91, 2.97], "Sc": [2.76, 2.79, 2.88, 2.93]}, "next_atom_beyond_those_A": 3.67, "Voronoi_volume_A3": 17.3}, "nearest_atom_to_that_site_now_A": 2.58, "over_the_lowest_form_eV": {"r²SCAN": 0.22}}, {"form": "F", "atoms_between_sites": ["Al"], "element_of_the_empty_site": "Al", "emptiest_Al_site_before_it_was_emptied": {"height_A": 0.42, "neighbours_A": {"Al": [2.72, 2.72, 2.73, 2.76, 2.91, 2.97], "Sc": [2.76, 2.79, 2.88, 2.93]}, "next_atom_beyond_those_A": 3.67, "Voronoi_volume_A3": 17.3}, "nearest_atom_to_that_site_now_A": 2.59, "over_the_lowest_form_eV": {"r²SCAN": 0.28}}, {"form": "G", "atoms_between_sites": ["Al"], "element_of_the_empty_site": "Al", "emptiest_Al_site_before_it_was_emptied": {"height_A": 0.35, "neighbours_A": {"Al": [2.67, 2.78, 2.78, 2.82, 2.85, 2.9, 2.91], "Sc": [2.77, 2.79, 2.84]}, "next_atom_beyond_those_A": 3.46, "Voronoi_volume_A3": 17.1}, "nearest_atom_to_that_site_now_A": 2.6, "over_the_lowest_form_eV": {"r²SCAN": 0.29}}, {"form": "H", "emptiest_Sc_site_before_it_was_emptied": {"height_A": 0.86, "neighbours_A": {"Al": [2.82, 2.84, 2.92, 2.92, 2.93, 2.95, 2.98, 3.02, 3.08, 3.11], "Sc": [3.05]}, "next_atom_beyond_those_A": 3.48, "Voronoi_volume_A3": 19.2}, "nearest_atom_to_that_site_now_A": 2.61, "over_the_lowest_form_eV": {"r²SCAN": 0.36}}, {"form": "I", "atoms_between_sites": ["Al"], "element_of_the_empty_site": "Al", "emptiest_Al_site_before_it_was_emptied": {"height_A": 0.87, "neighbours_A": {"Sc": [2.82, 2.82, 3.1], "Al": [2.84, 2.84, 2.9, 2.9, 2.98, 2.98, 3.04, 3.04]}, "next_atom_beyond_those_A": 3.5, "Voronoi_volume_A3": 18.5}, "nearest_atom_to_that_site_now_A": 2.72, "over_the_lowest_form_eV": {"r²SCAN": 0.47}}, {"form": "J", "atoms_between_sites": ["Al", "Al", "Sc"], "element_of_the_empty_site": "Al", "emptiest_Al_site_before_it_was_emptied": {"height_A": 0.89, "neighbours_A": {"Al": [2.73, 2.76, 2.79, 2.85, 2.86, 2.91, 2.92, 3.04], "Sc": [2.95, 2.98, 3.08]}, "next_atom_beyond_those_A": 3.94, "Voronoi_volume_A3": 17.8}, "nearest_atom_to_that_site_now_A": 2.58, "over_the_lowest_form_eV": {"r²SCAN": 0.6}}, {"form": "K", "antisites": ["Al on Sc, 2.9 Å from the empty site"], "element_of_the_empty_site": "Al", "emptiest_Al_site_before_it_was_emptied": {"height_A": 0.89, "neighbours_A": {"Al": [2.73, 2.76, 2.79, 2.8, 2.86, 3.02, 3.12], "Sc": [2.88, 2.88, 2.95, 3.11]}, "next_atom_beyond_those_A": 3.93, "Voronoi_volume_A3": 17.9}, "nearest_atom_to_that_site_now_A": 2.61, "over_the_lowest_form_eV": {"r²SCAN": 1.57}}, {"form": "L", "antisites": ["Al on Sc, 5.0 Å from the empty site", "Sc on Al, 4.1 Å from the empty site"], "atoms_between_sites": ["Al"], "element_of_the_empty_site": "Al", "emptiest_Al_site_before_it_was_emptied": {"height_A": 0.42, "neighbours_A": {"Al": [2.72, 2.72, 2.73, 2.76, 2.91, 2.97], "Sc": [2.76, 2.79, 2.88, 2.93]}, "next_atom_beyond_those_A": 3.67, "Voronoi_volume_A3": 17.3}, "nearest_atom_to_that_site_now_A": 2.53, "over_the_lowest_form_eV": {"r²SCAN": 1.85}}, {"form": "M", "antisites": ["Al on Sc, 2.8 Å from the empty site", "Sc on Al, 3.7 Å from the empty site"], "atoms_between_sites": ["Al"], "element_of_the_empty_site": "Al", "emptiest_Al_site_before_it_was_emptied": {"height_A": 0.42, "neighbours_A": {"Al": [2.72, 2.72, 2.73, 2.76, 2.91, 2.97], "Sc": [2.76, 2.79, 2.88, 2.93]}, "next_atom_beyond_those_A": 3.67, "Voronoi_volume_A3": 17.3}, "nearest_atom_to_that_site_now_A": 2.39, "over_the_lowest_form_eV": {"r²SCAN": 1.87}}, {"form": "N", "antisites": ["Al on Sc, 4.4 Å from the empty site", "Sc on Al, 3.0 Å from the empty site"], "element_of_the_empty_site": "Sc", "emptiest_Sc_site_before_it_was_emptied": {"height_A": 0.12, "neighbours_A": {"Al": [2.88, 2.88, 2.88, 2.88, 2.96, 2.96, 3.18, 3.18, 3.18, 3.58, 3.58], "Sc": [3.05, 3.05, 3.56]}, "next_atom_beyond_those_A": 4.13, "Voronoi_volume_A3": 19.8}, "nearest_atom_to_that_site_now_A": 2.55, "over_the_lowest_form_eV": {"r²SCAN": 1.97}}, {"form": "O", "antisites": ["Al on Sc, 5.7 Å from the empty site", "Sc on Al, 2.9 Å from the empty site"], "element_of_the_empty_site": "Sc", "emptiest_Sc_site_before_it_was_emptied": {"height_A": 0.12, "neighbours_A": {"Al": [2.88, 2.88, 2.88, 2.88, 2.96, 2.96, 3.18, 3.18, 3.18, 3.58, 3.58], "Sc": [3.05, 3.05, 3.56]}, "next_atom_beyond_those_A": 4.13, "Voronoi_volume_A3": 19.8}, "nearest_atom_to_that_site_now_A": 2.56, "over_the_lowest_form_eV": {"r²SCAN": 2.07}}, {"form": "P", "antisites": ["Al on Sc, 6.1 Å from the empty site", "Sc on Al, 4.0 Å from the empty site"], "atoms_between_sites": ["Al"], "element_of_the_empty_site": "Al", "emptiest_Al_site_before_it_was_emptied": {"height_A": 1.83, "neighbours_A": {"Al": [2.72, 2.73, 2.77, 2.78, 2.89, 2.99, 3.03], "Sc": [2.92, 2.94, 2.94, 3.18]}, "next_atom_beyond_those_A": 3.95, "Voronoi_volume_A3": 17.8}, "nearest_atom_to_that_site_now_A": 2.57, "over_the_lowest_form_eV": {"r²SCAN": 2.18}}], "main_hops": [{"hop": 1, "between_forms": ["J", "J"], "atoms_that_move_A": [["Al", 2.99]], "Al_at_the_top": {"height_A": 0.59, "neighbours_A": {"Al": [2.59, 2.69, 2.72, 2.73, 2.76], "Sc": [2.79, 2.92]}, "next_atom_beyond_those_A": 3.51, "Voronoi_volume_A3": 20.5, "Bader_charge_e": -0.21}, "top_over_its_two_ends_eV": {"r²SCAN": [0.65, 0.65]}, "top_over_the_lowest_form_eV": {"r²SCAN": 1.25}}, {"hop": 2, "between_forms": ["I", "H"], "atoms_that_move_A": [["Al", 2.88]], "Al_at_the_top": {"height_A": 0.56, "neighbours_A": {"Al": [2.57, 2.69, 2.7, 2.88, 3.03]}, "next_atom_beyond_those_A": 3.47, "Voronoi_volume_A3": 24.6, "Bader_charge_e": -0.22}, "top_over_its_two_ends_eV": {"r²SCAN": [0.86, 0.96]}, "top_over_the_lowest_form_eV": {"r²SCAN": 1.33}}, {"hop": 3, "between_forms": ["B", "H"], "atoms_that_move_A": [["Sc", 2.81]], "Sc_at_the_top": {"height_A": 0.49, "neighbours_A": {"Al": [2.64, 2.83, 2.9, 3.0, 3.03, 3.27, 3.32]}, "next_atom_beyond_those_A": 3.51, "Voronoi_volume_A3": 25.0}, "top_over_its_two_ends_eV": {"r²SCAN": [1.22, 1.01]}, "top_over_the_lowest_form_eV": {"r²SCAN": 1.37}}, {"hop": 4, "between_forms": ["D", "I"], "atoms_that_move_A": [["Sc", 2.8]], "Sc_at_the_top": {"height_A": 0.45, "neighbours_A": {"Al": [2.67, 2.88, 2.91, 3.01, 3.01]}, "next_atom_beyond_those_A": 3.36, "Voronoi_volume_A3": 25.3}, "top_over_its_two_ends_eV": {"r²SCAN": [1.22, 0.95]}, "top_over_the_lowest_form_eV": {"r²SCAN": 1.41}}, {"hop": 5, "between_forms": ["P", "L"], "atoms_that_move_A": [["Al", 2.4]], "Al_at_the_top": {"height_A": 0.87, "neighbours_A": {"Al": [2.59, 2.61]}, "next_atom_beyond_those_A": 2.91, "Voronoi_volume_A3": 22.5}, "top_over_its_two_ends_eV": {"r²SCAN": [0.33, 0.66]}, "top_over_the_lowest_form_eV": {"r²SCAN": 2.51}}, {"hop": 6, "between_forms": ["N", "M"], "atoms_that_move_A": [["Al", 2.85]], "Al_at_the_top": {"height_A": 0.29, "neighbours_A": {"Al": [2.6, 2.69], "Sc": [2.74, 2.82, 2.84]}, "next_atom_beyond_those_A": 3.15, "Voronoi_volume_A3": 22.3}, "top_over_its_two_ends_eV": {"r²SCAN": [0.55, 0.65]}, "top_over_the_lowest_form_eV": {"r²SCAN": 2.52}}, {"hop": 7, "between_forms": ["K", "O"], "atoms_that_move_A": [["Sc", 2.52]], "Sc_at_the_top": {"height_A": 0.36, "neighbours_A": {"Al": [2.72, 2.77, 2.84, 3.1, 3.16], "Sc": [2.99, 3.27]}, "next_atom_beyond_those_A": 3.55, "Voronoi_volume_A3": 24.2}, "top_over_its_two_ends_eV": {"r²SCAN": [0.99, 0.49]}, "top_over_the_lowest_form_eV": {"r²SCAN": 2.56}}, {"hop": 8, "between_forms": ["O", "P"], "atoms_that_move_A": [["Al", 2.57]], "Al_at_the_top": {"height_A": 1.43, "neighbours_A": {"Al": [2.56, 2.64, 2.76, 3.06, 3.14], "Sc": [2.84, 2.98]}, "next_atom_beyond_those_A": 3.52, "Voronoi_volume_A3": 22.5}, "top_over_its_two_ends_eV": {"r²SCAN": [0.65, 0.54]}, "top_over_the_lowest_form_eV": {"r²SCAN": 2.72}}], "lowest_route_along_[1-10]": {"hops_in_a_repeat": 9, "repeat_A": {"[1-10]": 11.56, "[11-1]": 0.0}, "highest_hop": 4, "migration_barrier_eV": {"r²SCAN": 1.41, "PBEsol": 1.44, "RPBE": 1.28}}, "lowest_route_along_[11-1]": {"hops_in_a_repeat": 12, "repeat_A": {"[1-10]": 0.0, "[11-1]": 7.08}, "highest_hop": 8, "migration_barrier_eV": {"r²SCAN": 2.72, "PBEsol": 2.64, "RPBE": 2.46}}}], "result": {"in the perfect crystal": {"migration_barrier_eV": {"r²SCAN": 3.87, "PBEsol": 3.52, "RPBE": 3.23}}, "along [1-10]": {"migration_barrier_eV": {"r²SCAN": 1.41, "PBEsol": 1.44, "RPBE": 1.28}}, "along [11-1]": {"migration_barrier_eV": {"r²SCAN": 2.72, "PBEsol": 2.64, "RPBE": 2.46}}, "segregation_energy_eV_negative_if_bound": {"r²SCAN": -0.39, "PBEsol": -0.38, "RPBE": -0.29}, "easiest_top_over_the_lowest_state_in_the_perfect_crystal_eV": {"r²SCAN": 1.03, "PBEsol": 1.06, "RPBE": 0.99}, "easiest_direction_less_the_perfect_crystal_eV": {"r²SCAN": -2.46, "PBEsol": -2.08, "RPBE": -1.95}, "agreement": "The methods agree on the sign. In r²SCAN, PBEsol and RPBE the migration barrier is lower along the boundary. They span 0.51 eV, or 21% of the largest.", "with_the_segregation_energy_counted": {"about": "That difference plus the segregation energy is the change in the activation energy of the flux that this defect carries, while it's dilute and in equilibrium with the perfect crystal. A strongly bound one soon fills its sites, and then gains less. Another defect may carry more.", "easiest_direction_less_the_perfect_crystal_eV": {"r²SCAN": -2.85, "PBEsol": -2.47, "RPBE": -2.24}, "agreement": "The methods agree on the sign. In r²SCAN, PBEsol and RPBE that flux has a lower activation energy along the boundary. They span 0.61 eV, or 21% of the largest."}, "log10_rates": {"about": "The common logarithm of (kT/h) exp(−E/kT), per second, with that migration barrier as E. The prefactor is assumed, and entropies and correlation are left out, so it may be off by a few powers of ten. It's for a defect that is already there.", "at_100_C": {"easiest direction": {"r²SCAN": -6.2, "PBEsol": -6.6, "RPBE": -4.4, "spread": 2.2}, "perfect crystal": {"r²SCAN": -39.4, "PBEsol": -34.7, "RPBE": -30.7, "spread": 8.7}}, "at_400_C": {"easiest direction": {"r²SCAN": 2.6, "PBEsol": 2.4, "RPBE": 3.6, "spread": 1.2}, "perfect crystal": {"r²SCAN": -15.8, "PBEsol": -13.2, "RPBE": -11.0, "spread": 4.8}}}}, "structures": {"of": "the Sc vacancy, at the boundary, relaxed in r²SCAN", "cell_A": [[11.5587, 7.0782, 0.0], [-11.5587, 7.0782, 0.0], [0.0, 0.0, 25.6101]], "boundary_at_z_A": 12.81, "symbols": "Al Al Al Al Al Al Al Al Al Al Al Al Al Al Al Al Al Al Al Al Al Al Al Al Al Al Al Al Al Al Sc Sc Sc Sc Sc Sc Sc Sc Sc Sc Al Al Al Al Al Al Al Al Al Al Al Al Al Al Al Al Al Al Al Al Al Al Al Al Al Al Al Al Al Al Al Al Al Al Al Al Al Al Al Al Al Al Al Al Al Al Al Al Al Al Al Al Al Al Al Al Al Al Al Al Al Al Al Al Al Al Al Al Al Al Al Al Al Al Al Al Al Al Al Al Al Al Al Al Al Al Al Al Al Al Al Al Al Al Al Al Al Al Al Al Al Al Al Al Al Al Al Al Al Al Al Al Al Al Al Al Al Al Al Al Al Al Al Al Al Al Al Al Al Al Al Al Al Al Al Al Al Al Al Al Al Al Al Al Al Al Al Al Al Al Sc Sc Sc Sc Sc Sc Sc Sc Sc Sc Sc Sc Sc Sc Sc Sc Sc Sc Sc Sc Sc Sc Sc Sc Sc Sc Sc Sc Sc Sc Sc Sc Sc Sc Sc Sc Sc Sc Sc Sc Sc Sc Sc Sc Sc Sc Sc Sc Sc", "lowest_form_A": [[4.39, 4.61, 0.35], [7.17, 4.61, 0.35], [1.48, 4.7, 0.42], [10.07, 4.7, 0.42], [5.78, 2.12, 0.87], [1.39, 7.02, 1.83], [10.17, 7.02, 1.83], [7.18, 6.94, 1.86], [4.37, 6.94, 1.86], [5.78, 4.84, 23.7], [0.0, 4.73, 23.75], [10.0, 0.05, 24.72], [7.21, 0.09, 24.72], [4.35, 0.09, 24.72], [1.56, 0.05, 24.72], [4.39, 11.69, 0.35], [7.17, 11.69, 0.35], [1.48, 11.78, 0.42], [10.07, 11.78, 0.42], [5.78, 9.2, 0.87], [1.39, 14.1, 1.83], [10.17, 14.1, 1.83], [7.18, 14.02, 1.86], [4.37, 14.02, 1.86], [5.78, 11.91, 23.7], [0.0, 11.81, 23.75], [10.0, 7.13, 24.72], [7.21, 7.17, 24.72], [4.35, 7.17, 24.72], [1.56, 7.13, 24.72], [0.0, 2.24, 0.12], [2.96, 2.21, 0.86], [8.6, 2.21, 0.86], [2.88, 4.8, 23.65], [8.68, 4.8, 23.65], [0.0, 9.32, 0.12], [2.96, 9.29, 0.86], [8.6, 9.29, 0.86], [2.88, 11.88, 23.65], [8.68, 11.88, 23.65], [8.66, 4.56, 2.75], [2.9, 4.56, 2.75], [1.42, 2.21, 3.42], [10.13, 2.21, 3.43], [7.23, 2.19, 3.49], [4.34, 2.19, 3.48], [0.0, 6.97, 4.36], [5.78, 6.94, 4.36], [1.45, 4.6, 5.23], [10.11, 4.59, 5.24], [7.23, 4.58, 5.24], [4.34, 4.59, 5.24], [8.68, 2.24, 6.05], [2.88, 2.23, 5.99], [4.33, 6.92, 6.87], [7.24, 6.92, 6.88], [10.12, 6.93, 6.9], [1.44, 6.94, 6.87], [-0.0, 4.59, 7.76], [5.79, 4.54, 7.78], [7.27, 2.2, 8.61], [4.33, 2.18, 8.48], [10.08, 2.22, 8.62], [1.42, 2.21, 8.48], [8.66, 6.89, 9.43], [2.92, 6.92, 9.39], [1.49, 4.68, 10.39], [9.99, 4.53, 10.52], [7.23, 4.51, 10.59], [4.38, 4.62, 10.53], [5.76, 2.15, 10.88], [-0.01, 2.32, 10.94], [1.58, 7.02, 11.9], [4.37, 6.97, 11.92], [7.22, 6.95, 11.91], [10.01, 7.01, 11.93], [7.22, 2.54, 12.98], [4.4, 2.48, 13.12], [9.97, 2.47, 13.02], [1.48, 2.39, 13.21], [5.79, 4.97, 13.63], [10.16, 0.12, 14.55], [1.4, 0.07, 14.63], [4.38, 0.16, 14.65], [7.18, 0.19, 14.6], [2.91, 2.52, 15.54], [8.66, 2.52, 15.46], [10.14, 4.88, 16.21], [1.42, 4.88, 16.2], [4.34, 4.89, 16.27], [7.23, 4.89, 16.26], [0.0, 0.11, 17.15], [5.79, 0.14, 17.14], [10.12, 2.48, 17.99], [1.45, 2.47, 18.02], [4.34, 2.48, 18.01], [7.23, 2.49, 18.0], [2.88, 4.84, 18.78], [8.68, 4.84, 18.78], [7.24, 0.14, 19.64], [4.33, 0.14, 19.65], [1.44, 0.12, 19.67], [10.12, 0.13, 19.65], [0.0, 2.47, 20.55], [5.78, 2.5, 20.54], [4.33, 4.87, 21.27], [7.23, 4.87, 21.27], [1.43, 4.84, 21.28], [10.13, 4.84, 21.28], [2.9, 0.13, 22.19], [8.66, 0.13, 22.18], [10.06, 2.39, 23.17], [1.49, 2.39, 23.17], [4.36, 2.42, 23.28], [7.2, 2.42, 23.28], [8.66, 11.65, 2.75], [2.9, 11.64, 2.75], [1.42, 9.29, 3.42], [10.13, 9.29, 3.42], [7.23, 9.27, 3.48], [4.34, 9.27, 3.48], [-0.0, 14.04, 4.36], [5.78, 14.03, 4.36], [1.44, 11.68, 5.23], [10.11, 11.69, 5.23], [7.23, 11.68, 5.24], [4.33, 11.67, 5.24], [8.68, 9.31, 6.0], [2.88, 9.31, 5.99], [4.32, 14.01, 6.86], [7.24, 14.02, 6.89], [10.12, 14.04, 6.91], [1.43, 14.01, 6.88], [-0.01, 11.64, 7.79], [5.78, 11.64, 7.76], [7.24, 9.26, 8.47], [4.34, 9.26, 8.46], [10.12, 9.29, 8.48], [1.43, 9.29, 8.49], [8.65, 14.09, 9.45], [2.89, 14.0, 9.39], [1.49, 11.73, 10.42], [10.05, 11.78, 10.4], [7.2, 11.73, 10.5], [4.37, 11.72, 10.51], [5.8, 9.29, 10.88], [0.01, 9.35, 10.95], [1.53, 14.1, 11.92], [4.32, 14.06, 11.91], [7.2, 14.1, 11.88], [10.0, 14.18, 11.86], [7.18, 9.56, 13.15], [4.4, 9.56, 13.14], [10.07, 9.47, 13.21], [1.51, 9.46, 13.19], [5.78, 12.06, 13.63], [10.18, 7.16, 14.64], [1.38, 7.15, 14.61], [4.37, 7.23, 14.66], [7.19, 7.24, 14.66], [2.9, 9.6, 15.53], [8.66, 9.62, 15.54], [10.14, 11.98, 16.17], [1.42, 11.95, 16.2], [4.34, 11.97, 16.26], [7.23, 11.99, 16.24], [-0.0, 7.2, 17.13], [5.78, 7.21, 17.15], [10.11, 9.56, 18.02], [1.44, 9.56, 18.0], [4.33, 9.56, 18.02], [7.23, 9.56, 18.02], [2.88, 11.92, 18.78], [8.68, 11.92, 18.77], [7.23, 7.22, 19.66], [4.33, 7.22, 19.66], [1.44, 7.2, 19.66], [10.12, 7.2, 19.67], [-0.0, 9.55, 20.54], [5.78, 9.58, 20.55], [4.33, 11.95, 21.27], [7.23, 11.95, 21.26], [1.43, 11.92, 21.28], [10.12, 11.92, 21.27], [2.9, 7.21, 22.18], [8.66, 7.21, 22.18], [10.06, 9.46, 23.17], [1.49, 9.46, 23.17], [4.36, 9.5, 23.28], [7.2, 9.5, 23.28], [5.78, 4.55, 2.78], [0.0, 4.61, 2.78], [8.68, 6.95, 4.37], [2.88, 6.95, 4.36], [-0.01, 2.23, 5.98], [5.78, 2.21, 6.02], [2.91, 4.58, 7.79], [8.67, 4.58, 7.8], [5.79, 6.9, 9.35], [0.02, 6.94, 9.4], [2.85, 2.25, 10.84], [0.0, 4.85, 12.94], [8.61, 4.91, 13.69], [2.96, 4.87, 13.66], [5.79, 2.55, 15.54], [0.0, 2.48, 15.58], [2.89, 0.13, 17.15], [8.68, 0.15, 17.11], [0.0, 4.84, 18.76], [5.78, 4.86, 18.79], [8.67, 2.48, 20.56], [2.9, 2.48, 20.56], [5.78, 0.14, 22.13], [0.0, 0.1, 22.21], [5.78, 11.63, 2.78], [-0.0, 11.68, 2.78], [8.68, 14.04, 4.39], [2.88, 14.03, 4.36], [-0.0, 9.31, 6.0], [5.79, 9.29, 6.0], [2.88, 11.65, 7.79], [8.66, 11.67, 7.78], [5.76, 13.98, 9.32], [-0.01, 14.01, 9.43], [8.68, 9.33, 10.84], [2.92, 9.32, 10.84], [0.02, 11.92, 12.99], [8.6, 11.99, 13.62], [2.96, 11.95, 13.66], [5.79, 9.61, 15.57], [-0.01, 9.57, 15.52], [2.88, 7.21, 17.15], [8.68, 7.21, 17.16], [0.0, 11.92, 18.77], [5.78, 11.94, 18.79], [8.66, 9.56, 20.56], [2.89, 9.56, 20.56], [5.78, 7.21, 22.14], [-0.0, 7.18, 22.2]], "top_of_the_easiest_route_A": [[4.39, 4.61, 0.35], [7.17, 4.61, 0.35], [1.48, 4.7, 0.42], [10.07, 4.7, 0.42], [5.78, 2.12, 0.87], [1.39, 7.02, 1.83], [10.17, 7.02, 1.83], [7.18, 6.94, 1.86], [4.37, 6.94, 1.86], [5.78, 4.84, 23.7], [0.0, 4.73, 23.75], [10.0, 0.05, 24.72], [7.21, 0.09, 24.72], [4.35, 0.09, 24.72], [1.56, 0.05, 24.72], [4.39, 11.69, 0.35], [7.17, 11.69, 0.35], [1.48, 11.78, 0.42], [10.07, 11.78, 0.42], [5.78, 9.2, 0.87], [1.39, 14.1, 1.83], [10.17, 14.1, 1.83], [7.18, 14.02, 1.86], [4.37, 14.02, 1.86], [5.78, 11.91, 23.7], [0.0, 11.81, 23.75], [10.0, 7.13, 24.72], [7.21, 7.17, 24.72], [4.35, 7.17, 24.72], [1.56, 7.13, 24.72], [0.0, 2.24, 0.12], [2.96, 2.21, 0.86], [8.6, 2.21, 0.86], [2.88, 4.8, 23.65], [8.68, 4.8, 23.65], [0.0, 9.32, 0.12], [2.96, 9.29, 0.86], [8.6, 9.29, 0.86], [2.88, 11.88, 23.65], [8.68, 11.88, 23.65], [8.66, 4.58, 2.74], [2.9, 4.59, 2.74], [1.42, 2.24, 3.4], [10.14, 2.24, 3.4], [7.23, 2.22, 3.47], [4.34, 2.22, 3.46], [-0.0, 7.01, 4.35], [5.78, 6.99, 4.34], [1.44, 4.66, 5.21], [10.12, 4.65, 5.21], [7.23, 4.64, 5.2], [4.34, 4.64, 5.21], [8.68, 2.29, 5.99], [2.89, 2.29, 5.98], [4.33, 7.01, 6.82], [7.24, 7.01, 6.83], [10.14, 7.02, 6.85], [1.43, 7.02, 6.85], [0.0, 4.66, 7.74], [5.78, 4.65, 7.71], [7.23, 2.3, 8.49], [4.34, 2.29, 8.48], [10.12, 2.3, 8.5], [1.45, 2.3, 8.48], [8.68, 7.02, 9.34], [2.89, 7.02, 9.34], [1.48, 4.72, 10.28], [10.12, 4.74, 10.25], [7.2, 4.74, 10.27], [4.33, 4.74, 10.25], [5.77, 2.44, 10.97], [0.05, 2.41, 10.96], [1.56, 7.08, 11.9], [4.34, 7.1, 11.84], [7.21, 7.05, 11.81], [10.07, 7.12, 11.85], [7.14, 2.64, 13.3], [4.38, 1.92, 13.24], [10.01, 2.44, 13.32], [1.56, 2.39, 13.27], [8.59, 4.93, 12.75], [10.21, 0.02, 14.65], [1.34, 0.0, 14.62], [4.42, -0.09, 14.78], [7.21, 0.11, 14.67], [2.92, 2.54, 15.56], [8.63, 2.45, 15.62], [10.09, 4.8, 16.12], [1.45, 4.83, 16.16], [4.36, 4.84, 16.26], [7.22, 4.78, 16.19], [-0.02, 0.04, 17.14], [5.78, 0.04, 17.22], [10.11, 2.4, 18.05], [1.44, 2.42, 18.04], [4.32, 2.42, 18.07], [7.22, 2.41, 18.07], [2.88, 4.79, 18.78], [8.67, 4.78, 18.77], [7.24, 0.08, 19.69], [4.32, 0.09, 19.68], [1.43, 0.08, 19.68], [10.12, 0.08, 19.68], [-0.0, 2.43, 20.55], [5.77, 2.46, 20.58], [4.33, 4.84, 21.28], [7.23, 4.84, 21.28], [1.43, 4.81, 21.29], [10.12, 4.81, 21.28], [2.9, 0.11, 22.19], [8.66, 0.11, 22.19], [10.06, 2.38, 23.18], [1.49, 2.38, 23.18], [4.36, 2.41, 23.28], [7.2, 2.41, 23.28], [8.66, 11.67, 2.74], [2.9, 11.67, 2.74], [1.42, 9.32, 3.4], [10.14, 9.32, 3.4], [7.23, 9.3, 3.46], [4.34, 9.3, 3.46], [0.01, 14.09, 4.34], [5.78, 14.07, 4.36], [1.45, 11.73, 5.21], [10.12, 11.73, 5.22], [7.23, 11.73, 5.23], [4.34, 11.73, 5.23], [8.69, 9.37, 5.98], [2.88, 9.37, 5.97], [4.34, 14.08, 6.86], [7.23, 14.08, 6.88], [10.12, 14.09, 6.88], [1.45, 14.09, 6.86], [0.01, 11.74, 7.72], [5.78, 11.73, 7.75], [7.24, 9.36, 8.46], [4.32, 9.36, 8.45], [10.14, 9.38, 8.47], [1.42, 9.38, 8.48], [8.65, 14.11, 9.43], [2.92, 14.08, 9.38], [1.5, 11.81, 10.35], [10.08, 11.83, 10.41], [7.22, 11.82, 10.51], [4.38, 11.73, 10.32], [5.79, 9.39, 10.88], [-0.02, 9.46, 10.98], [1.58, 14.12, 11.92], [4.36, 13.86, 11.9], [7.21, 14.16, 11.96], [10.01, 14.15, 11.94], [7.2, 9.46, 13.18], [4.39, 9.53, 13.18], [10.11, 9.47, 13.24], [1.46, 9.45, 13.25], [5.79, 11.95, 13.72], [10.12, 7.06, 14.59], [1.44, 7.08, 14.6], [4.41, 7.15, 14.62], [7.2, 7.02, 14.56], [2.9, 9.5, 15.54], [8.67, 9.52, 15.54], [10.16, 11.89, 16.2], [1.38, 11.89, 16.21], [4.31, 11.85, 16.33], [7.22, 11.9, 16.28], [0.01, 7.12, 17.17], [5.78, 7.13, 17.14], [10.11, 9.49, 18.02], [1.44, 9.49, 18.04], [4.34, 9.49, 18.04], [7.23, 9.49, 18.02], [2.88, 11.87, 18.81], [8.68, 11.86, 18.8], [7.23, 7.16, 19.66], [4.33, 7.17, 19.67], [1.44, 7.15, 19.68], [10.11, 7.15, 19.66], [-0.0, 9.51, 20.56], [5.78, 9.53, 20.56], [4.33, 11.91, 21.29], [7.23, 11.91, 21.28], [1.43, 11.89, 21.29], [10.13, 11.89, 21.29], [2.9, 7.19, 22.19], [8.65, 7.19, 22.18], [10.06, 9.46, 23.17], [1.49, 9.46, 23.18], [4.36, 9.49, 23.29], [7.2, 9.49, 23.28], [5.78, 4.57, 2.77], [0.0, 4.63, 2.78], [8.68, 6.99, 4.34], [2.88, 6.99, 4.34], [0.01, 2.3, 5.97], [5.79, 2.28, 6.0], [2.89, 4.66, 7.71], [8.68, 4.67, 7.7], [5.78, 7.03, 9.28], [-0.01, 7.04, 9.41], [8.65, 2.4, 10.91], [2.93, 2.32, 10.88], [0.14, 4.84, 12.96], [4.4, 4.59, 13.26], [5.74, 2.38, 15.67], [0.02, 2.42, 15.61], [2.86, 0.07, 17.17], [8.68, 0.04, 17.18], [-0.01, 4.78, 18.79], [5.78, 4.8, 18.81], [8.66, 2.45, 20.58], [2.89, 2.45, 20.57], [5.78, 0.11, 22.15], [-0.0, 0.08, 22.21], [5.78, 11.66, 2.78], [0.0, 11.71, 2.78], [8.68, 14.07, 4.36], [2.89, 14.07, 4.36], [-0.0, 9.37, 5.97], [5.79, 9.36, 5.99], [2.89, 11.74, 7.73], [8.67, 11.75, 7.78], [5.78, 14.11, 9.37], [0.03, 14.12, 9.38], [8.7, 9.41, 10.85], [2.87, 9.39, 10.85], [-0.08, 11.92, 12.9], [8.62, 11.94, 13.64], [2.94, 11.89, 13.7], [5.79, 9.53, 15.59], [-0.0, 9.49, 15.63], [2.9, 7.16, 17.17], [8.65, 7.13, 17.14], [-0.0, 11.86, 18.78], [5.78, 11.87, 18.82], [8.66, 9.52, 20.56], [2.89, 9.52, 20.57], [5.78, 7.19, 22.14], [0.0, 7.16, 22.22]]}, "run_times": ["search for forms and paths on the learned potential PET-MAD (239 atoms): 12,488 s on 16 vCPUs (AMD EPYC).", "r²SCAN relaxations of forms, paths and saddles in the DFT code, 45 runs (107 to 239 atoms): 114 to 1,116 s each on 8 vCPUs (AMD EPYC).", "search for forms and paths on the learned potential PET-MAD, 7 runs (107 to 239 atoms): 4 to 816 s each on 8 vCPUs (AMD EPYC, Intel Xeon).", "r²SCAN single point, with a search for lower electronic states, in the DFT code, 17 runs (239 atoms): 37 to 50 s each on one H200.", "r²SCAN single point, with a search for lower electronic states, in the DFT code, 7 runs (239 atoms): 46 to 58 s each on one H100.", "PBEsol stresses of the perfect crystal, for its lattice, in the DFT code (4 atoms): 5 s on 16 vCPUs (AMD EPYC).", "PBEsol single point, with a search for lower electronic states, in the DFT code, 3 runs (239 atoms): 22 to 23 s each on one H200.", "PBEsol single point, with a search for lower electronic states, in the DFT code (239 atoms): 26 s on one H100.", "RPBE stresses of the perfect crystal, for its lattice, in the DFT code (4 atoms): 5 s on 16 vCPUs (AMD EPYC).", "RPBE single point, with a search for lower electronic states, in the DFT code, 2 runs (239 atoms): 28 s each on one H100.", "RPBE single point, with a search for lower electronic states, in the DFT code, 2 runs (239 atoms): 22 to 27 s each on one H200.", "r²SCAN single point, with a search for lower electronic states, in the DFT code (240 atoms): 1,239 s on 16 vCPUs (AMD EPYC).", "PBEsol single point, with a search for lower electronic states, in the DFT code (240 atoms): 476 s on 16 vCPUs (AMD EPYC).", "RPBE single point, with a search for lower electronic states, in the DFT code (240 atoms): 555 s on 16 vCPUs (AMD EPYC).", "r²SCAN single point, with a search for lower electronic states, in the DFT code, 13 runs (107 to 108 atoms): 149 to 341 s each on 8 vCPUs (AMD EPYC).", "PBEsol single point, with a search for lower electronic states, in the DFT code, 3 runs (107 to 108 atoms): 74 to 85 s each on 8 vCPUs (AMD EPYC).", "RPBE single point, with a search for lower electronic states, in the DFT code, 3 runs (107 to 108 atoms): 95 to 136 s each on 8 vCPUs (AMD EPYC)."]}